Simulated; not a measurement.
{"material": "amorphous Si₆₂Al₃₁Y₇ oxide", "family": "silicate, aluminate and oxynitride glasses", "design": {"Al": 31, "Mg": 0, "Sr": 0, "La": 0, "Y": 7, "Sc": 0, "Ta": 0, "Ti": 0, "nitrogen": 0}, "nominal_atomic_percent": {"Si": 22.06, "Al": 11.03, "Y": 2.49, "O": 64.41}, "method": "One small cell of this glass, which a learned potential quenched from the melt. r²SCAN in the DFT code relaxed the atoms without spin, in a cell whose volume the potential had set, and HSE06 was run on the result. A gap lies between a cell's highest filled and lowest empty levels at Γ, so tail and defect states count. The formation energy is from the elements' crystals and O₂ and N₂ molecules, with no correction. The quench is many orders of magnitude faster than any real melt's, and the glass has no hydrogen or pores, so a deposited film may be denser or lighter. This composition may crystallise or unmix when it is really melted.", "check_against_measurements": "None of these values has been checked against measurements.", "atoms_in_the_cell": {"Al": 10, "O": 54, "Si": 18, "Y": 2}, "shows_crystalline_order": false, "formation_energy_ev_per_atom": -3.021, "r2scan_gap_ev": 4.445, "hse06_gap_ev": 5.511, "relaxation": {"converged": true, "steps": 7, "energy_change_ev": -0.094, "largest_force_left_ev_per_angstrom": 0.044}, "structure_from_the_learned_potential": {"cubic_cell_side_angstrom": 10.58, "positions_angstrom": {"Al": [[6.355, 8.599, 9.927], [4.883, 5.372, 3.432], [1.98, 1.763, 8.868], [9.112, 6.821, 0.335], [0.175, 10.405, 10.12], [6.661, 8.903, 4.576], [5.294, 9.889, 7.28], [1.879, 9.574, 3.893], [7.158, 9.039, 1.822], [7.96, 6.33, 3.396]], "O": [[3.717, 1.309, 9.406], [0.917, 0.415, 8.61], [10.073, 1.169, 3.592], [4.561, 6.784, 4.363], [8.767, 5.727, 1.835], [10.384, 8.15, 6.539], [7.017, 7.821, 3.153], [7.706, 7.944, 0.355], [0.186, 7.41, 0.237], [7.788, 3.344, 5.854], [4.289, 5.35, 9.753], [1.345, 2.763, 10.096], [8.916, 3.857, 3.54], [5.156, 0.988, 7.062], [10.217, 2.218, 6.011], [5.254, 8.87, 5.752], [1.268, 0.143, 5.236], [3.664, 9.334, 7.8], [3.835, 6.935, 6.907], [3.036, 9.942, 2.692], [9.05, 3.81, 7.936], [7.888, 8.635, 5.749], [8.274, 1.262, 7.524], [2.613, 8.522, 5.173], [8.49, 6.389, 7.158], [9.172, 10.079, 9.396], [10.569, 0.574, 1.078], [1.737, 2.514, 4.344], [2.713, 2.212, 7.35], [1.734, 9.471, 10.521], [6.74, 2.317, 3.82], [2.389, 4.801, 0.883], [5.053, 7.747, 9.191], [9.018, 5.674, 9.678], [4.821, 5.71, 1.742], [6.736, 5.144, 8.57], [5.873, 1.499, 1.569], [6.698, 9.789, 8.524], [2.534, 2.445, 1.879], [2.181, 7.538, 8.862], [0.125, 3.818, 1.593], [0.359, 9.325, 3.075], [2.948, 7.237, 0.666], [6.217, 10.275, 3.54], [4.974, 3.375, 8.097], [3.804, 4.065, 3.73], [9.091, 6.595, 4.647], [8.516, 10.023, 2.205], [8.13, 3.097, 1.199], [6.691, 5.016, 3.866], [4.239, 1.527, 3.635], [5.935, 3.508, 10.519], [5.744, 9.447, 0.774], [7.323, 1.322, 9.973]], "Si": [[3.67, 5.752, 0.644], [8.873, 2.629, 6.843], [6.857, 2.347, 0.53], [1.675, 7.842, 10.441], [5.493, 4.38, 9.228], [3.08, 2.676, 3.444], [4.219, 1.966, 7.912], [7.944, 0.348, 8.828], [5.768, 1.213, 3.208], [8.349, 5.262, 8.3], [9.174, 4.077, 1.946], [3.728, 7.752, 8.306], [10.019, 10.517, 2.471], [4.006, 7.738, 5.485], [0.513, 1.545, 4.805], [9.012, 7.47, 6.024], [1.57, 3.427, 0.942], [7.509, 3.614, 4.313]], "Y": [[3.729, 10.5, 0.896], [1.356, 9.433, 7.05]]}}, "structure_relaxed_by_dft": {"cubic_cell_side_angstrom": 10.58, "positions_angstrom": {"Al": [[6.377, 8.551, 9.911], [4.882, 5.383, 3.448], [2.0, 1.779, 8.845], [9.152, 6.784, 0.322], [0.185, 10.443, 10.109], [6.641, 8.903, 4.574], [5.284, 9.889, 7.286], [1.887, 9.558, 3.835], [7.195, 9.018, 1.778], [7.991, 6.337, 3.408]], "O": [[3.72, 1.295, 9.406], [0.928, 0.431, 8.596], [10.072, 1.185, 3.571], [4.58, 6.815, 4.359], [8.778, 5.718, 1.84], [10.333, 8.201, 6.561], [7.054, 7.84, 3.145], [7.747, 7.916, 0.328], [0.197, 7.417, 0.232], [7.773, 3.325, 5.845], [4.289, 5.326, 9.786], [1.384, 2.776, 10.088], [8.914, 3.856, 3.546], [5.178, 0.99, 7.065], [10.205, 2.181, 6.02], [5.23, 8.884, 5.754], [1.275, 0.149, 5.183], [3.657, 9.346, 7.812], [3.811, 6.943, 6.897], [3.077, 9.904, 2.651], [9.045, 3.789, 7.923], [7.841, 8.611, 5.767], [8.266, 1.253, 7.531], [2.596, 8.515, 5.143], [8.494, 6.394, 7.196], [9.168, 10.091, 9.418], [10.579, 0.606, 1.063], [1.718, 2.543, 4.357], [2.745, 2.218, 7.335], [1.736, 9.477, 10.527], [6.673, 2.378, 3.796], [2.376, 4.821, 0.918], [5.06, 7.731, 9.158], [9.07, 5.615, 9.686], [4.819, 5.732, 1.759], [6.755, 5.142, 8.632], [5.86, 1.456, 1.585], [6.702, 9.768, 8.527], [2.511, 2.459, 1.904], [2.184, 7.534, 8.865], [0.112, 3.795, 1.58], [0.363, 9.341, 3.026], [2.967, 7.253, 0.664], [6.213, 10.313, 3.598], [4.999, 3.363, 8.121], [3.8, 4.081, 3.744], [9.093, 6.605, 4.675], [8.517, 10.038, 2.16], [8.124, 3.062, 1.22], [6.699, 5.041, 3.878], [4.202, 1.534, 3.652], [5.915, 3.492, 10.566], [5.768, 9.412, 0.75], [7.299, 1.313, 9.974]], "Si": [[3.663, 5.757, 0.664], [8.857, 2.614, 6.833], [6.839, 2.32, 0.556], [1.686, 7.853, 10.441], [5.498, 4.366, 9.266], [3.061, 2.7, 3.459], [4.231, 1.96, 7.925], [7.938, 0.344, 8.838], [5.73, 1.225, 3.228], [8.363, 5.24, 8.315], [9.172, 4.055, 1.952], [3.713, 7.762, 8.295], [10.024, 10.539, 2.442], [3.987, 7.745, 5.483], [0.504, 1.552, 4.788], [8.99, 7.474, 6.049], [1.572, 3.426, 0.943], [7.502, 3.625, 4.307]], "Y": [[3.739, 10.485, 0.846], [1.339, 9.455, 6.995]]}}, "run_times": ["a learned potential's quench at 7 K/ps in LAMMPS, 4 melts to a run, 4 runs (399 atoms): 3,052 to 3,090 s each on 4 vCPUs (AMD EPYC).", "a learned potential's quench of 6 small cells in LAMMPS (79 atoms): 215 s on 4 vCPUs (Intel Xeon).", "r²SCAN relaxation, 6 runs (76 to 84 atoms): 20 to 61 s each on 16 vCPUs (AMD EPYC, Intel Xeon).", "r²SCAN single point, 6 runs (76 to 84 atoms): 7 to 12 s each on 16 vCPUs (AMD EPYC, Intel Xeon).", "HSE06 single point, 6 runs (76 to 84 atoms): 11 to 22 s each on 16 vCPUs (AMD EPYC, Intel Xeon)."]}